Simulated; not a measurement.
{"material": "Imma Zn₂SnO₄(010) [spinel (110)] on Fm-3m NaBr(110)", "family": "junctions of semiconductors and insulators", "design": {"substrate": "NaBr", "film": "Zn2SnO4", "fit": 1}, "method": "One abrupt interface between two stoichiometric slabs in vacuum, at 0 K, with the film strained to the substrate. Indices are on the axes of each space group's standard setting. Each crystal was relaxed beforehand in r²SCAN+rVV10 in VASP. The learned potential PET-MAD ranked its faces and endings, and with D3 chose the arrangement, and but for magnetic metals and some other magnets set the film's thinning and inner displacements and each slab's far face, which DFT holds as they are. r²SCAN+rVV10 in our DFT code (PAW, 480 eV, dipole correction) relaxed up to 6 Å on each side of the interface, and the same atoms of each slab alone, for up to three pairs of endings. The values are those of the pair with the highest work of separation less the cost of its two cuts, which is the potential's less what the bare slabs gain in DFT. Band edges are those of the unstrained bulk crystals in HSE06, plus any spin–orbit shift from r²SCAN in VASP, lined up by the atoms' potentials in each slab's middle, and followed to the interface along any field there.", "check_against_measurements": {"summary": "The valence offsets were compared with published measurements on 103 pairs, whatever face was measured, and the conduction offsets on 40, many of them derived from measured gaps. They were 0.91 and 0.93 eV off (root mean square). Half of the valence offsets were within 0.38 eV, but 19 missed by over 1 eV, and the worst by 3.9 eV. Sorted afterwards, those with a face that is said to be made neutral by a partly filled plane, or with a warning of a field, did no better than predicting no change, and those with a gap of over 6 eV were about 1.2 eV off. The work and the dipole are unchecked. About a fifth of the library was added after this comparison: most of its magnets, ordered alloys and semimetals, every crystal of over 24 atoms, and those with Pr, Nd or a noble gas.", "properties": {"valence offset": {"bar": "missed, with a mean error in a change of 0.92 eV, against a bar of 0.35 and 1.76 for predicting no change", "least_change_taken_as_resolved": "0.95 eV"}, "conduction offset": {"bar": "missed, with a mean error in a change of 0.70 eV, against a bar of 0.35 and 1.42 for predicting no change", "least_change_taken_as_resolved": "0.95 eV"}}}, "known_limit": "Our DFT code often warns that a k-mesh, which is shifted off Γ, lacks the crystal's symmetry. For 107 bulk crystals with that warning, the HSE06 gaps were within 0.1 eV of VASP's. Its effect on the slabs is untested.", "warnings": ["Zn₂SnO₄ is a small ordered cell, which stands for a crystal whose mixed atoms are usually disordered. Its gap and band edges may differ from a random one's by a few tenths of an eV.", "Nothing tests how far the two crystals would react in time, or whether this interface could be grown. Other faces, endings or oxygen contents can give very different values."], "caution": "Some of these results are doubtful; see the notes after them.", "substrate": {"formula": "NaBr", "space_group": "Fm-3m", "lattice_lengths_A": [5.89, 5.89, 5.89], "face": "(110)", "cells_in_the_ending": 1, "outer_planes_before_relaxing": "NaBr, NaBr at 2.1 Å", "on_the_relaxed_bare_face": "each element's outermost atom lies at a depth of 0.0 Å for Br and 0.2 Å for Na", "hse06_gap_eV": 5.34, "r2scan_rvv10_gap_without_spin_orbit_coupling_eV": 5.01, "spin_orbit_coupling_included": true, "bare_ionisation_energy_eV": 6.95, "bare_electron_affinity_eV": 1.61}, "film": {"formula": "Zn2SnO4", "space_group": "Imma", "lattice_lengths_A": [5.984, 6.236, 8.66], "face": "(010)", "cells_in_the_ending": 1, "outer_planes_before_relaxing": "Sn₂O₄, Zn₄O₄ at 1.7 Å", "on_the_relaxed_bare_face": "each element's outermost atom lies at a depth of 0.0 Å for O, 0.2 Å for Sn and 1.5 Å for Zn", "note": "The lattice lengths are the unstrained crystal's, and the bare levels the strained film's.", "hse06_gap_eV": 2.82, "r2scan_rvv10_gap_without_spin_orbit_coupling_eV": 1.53, "spin_orbit_coupling_included": true, "bare_ionisation_energy_eV": 7.06, "bare_electron_affinity_eV": 4.24}, "fit": "1 cell of Zn₂SnO₄(010) on 2 of NaBr(110), with [100] along [001], in 49.1 Å² and 148 atoms; the film is strained by −1.6% and −3.8% in the plane and +2.4% along its normal", "values": {"valence_offset_eV": 0.18, "conduction_offset_eV": -2.34, "work_of_separation_J_per_m2": 0.83, "shortest_distance_across_A": 2.24, "interface_dipole_eV": 0.29, "alignment": "straddling (type I), with the lower conduction edge in Zn₂SnO₄ and the higher valence edge in Zn₂SnO₄"}, "standard_errors": {}, "definitions": {"valence_offset_eV": "The film's valence edge less the substrate's.", "conduction_offset_eV": "The film's conduction edge less the substrate's.", "work_of_separation_J_per_m2": "The energy to part the interface into two relaxed slabs, with the film still strained.", "shortest_distance_across_A": "The shortest distance between an atom of the substrate and one of the film.", "interface_dipole_eV": "How far joining raises the film's levels against the substrate's, from where a common vacuum level puts them."}, "search": ["the learned potential PET-MAD, with D3's dispersion, relaxed 32 placings of 2 pairs of endings, and has a work of separation of 0.86 J/m² for this one", "NaBr ends, before relaxing and in one cell of its face, in NaBr, NaBr at 2.1 Å", "Zn₂SnO₄ ends, before relaxing and in one cell of its face, in Sn₂O₄, Zn₄O₄ at 1.7 Å", "Zn₂SnO₄'s indices are on its ordered cell's axes, and its (010) is the (110) face of its parent spinel"], "other_endings": ["in the same DFT with Zn₂SnO₄ ending in Zn₄O₄, Sn₂O₄ at 1.6 Å, which ranks 0.19 J/m² behind: valence offset +0.02 eV, conduction offset −2.51 eV, dipole +0.15 eV and work of separation 0.64 J/m², with a bare ionisation energy of 7.09 eV for Zn₂SnO₄ and O–Na nearest across (its joined cell's furthest atom, of Na, moved 1.40 Å; less sure, for a rearranged joined cell)"], "bonding": "shortest distance across 2.24 Å (O–Na, the film's atom first); contacts within 1.17 times their covalent radii and 0.7 Å of both atoms' shortest: O–Na 8.2 per nm² at 2.24–2.39 Å, Sn–Br 4.1 per nm² at 2.70–2.72 Å", "structure": {"cell_A": [[0.0, 5.89, 0.0], [-8.33, 0.0, 0.0], [0.0, 0.0, 56.0]], "symbols": "Na Br Na Br Na Br Na Br Na Br Na Br Na Br Na Br Na Br Na Br Na Br Na Br Na Br Na Br Na Br Na Br Na Br Na Br Zn Zn Zn Zn O O O O O O Sn Sn O O Zn Zn Zn Zn O O O O O O Sn Sn O O Zn Zn Zn Zn O O O O O O Sn Sn O O Zn Zn Zn Zn O O O O O O Sn Sn O O Zn Zn Zn Zn O O O O O O Sn Sn O O Zn Zn Zn Zn O O O O O O Sn Sn O O Zn Zn Zn Zn O O O O O O Sn Sn O O Zn Zn Zn Zn O O O O O O Sn Sn O O", "substrate_atoms": 36, "positions_from_the_learned_potential_A": [[-4.17, 0.0, 6.76], [-4.16, 2.94, 6.53], [-2.07, 2.95, 8.56], [-2.08, 5.89, 8.69], [-4.17, 5.89, 10.77], [-4.16, 2.94, 10.72], [-2.08, 2.95, 12.83], [-2.08, 0.0, 12.83], [-4.16, 0.0, 14.91], [-4.16, 2.95, 14.91], [-2.08, 2.95, 16.99], [-2.08, 0.0, 16.99], [-4.13, 0.0, 19.09], [-4.18, 2.95, 19.08], [-2.15, 2.9, 21.11], [-2.05, 5.86, 21.17], [-2.6, 5.53, 23.89], [-4.33, 2.96, 23.28], [-0.0, 0.0, 6.76], [-8.32, 2.94, 6.53], [-6.24, 2.95, 8.56], [-6.25, 5.89, 8.69], [-0.0, 5.89, 10.77], [-8.33, 2.94, 10.72], [-6.25, 2.95, 12.83], [-6.25, 0.0, 12.83], [0.0, 0.0, 14.91], [0.0, 2.95, 14.91], [-6.25, 2.95, 16.99], [-6.25, 0.0, 16.99], [-0.0, 5.88, 19.1], [-0.03, 2.94, 19.09], [-6.29, 2.98, 21.09], [-6.21, 0.02, 21.08], [-6.81, 0.27, 23.75], [-0.12, 2.95, 23.23], [-6.44, 2.91, 49.29], [-6.44, 5.85, 49.29], [-0.95, 1.43, 49.04], [-3.6, 4.38, 49.04], [-4.54, 2.83, 49.47], [-0.01, 2.99, 49.47], [-4.54, 0.04, 49.47], [-0.01, 5.77, 49.47], [-6.51, 4.38, 47.91], [-6.38, 1.43, 47.91], [-0.21, 4.38, 47.99], [-4.34, 1.43, 47.99], [-2.21, 4.38, 47.78], [-2.34, 1.43, 47.78], [-2.27, 5.85, 46.27], [-2.27, 2.91, 46.27], [-5.5, 4.38, 46.25], [-7.38, 1.44, 46.25], [-0.22, 5.73, 46.32], [-4.33, 0.08, 46.32], [-0.22, 3.03, 46.32], [-4.33, 2.79, 46.32], [-2.34, 1.44, 44.82], [-2.21, 4.38, 44.82], [-4.36, 1.44, 44.72], [-0.19, 4.38, 44.72], [-6.37, 1.44, 44.61], [-6.51, 4.38, 44.61], [-6.44, 2.91, 43.13], [-6.44, 5.85, 43.13], [-1.38, 1.44, 43.13], [-3.17, 4.38, 43.13], [-4.35, 2.8, 43.13], [-0.2, 3.02, 43.13], [-4.35, 0.08, 43.13], [-0.2, 5.74, 43.13], [-6.51, 4.38, 41.65], [-6.37, 1.44, 41.65], [-0.19, 4.38, 41.53], [-4.36, 1.44, 41.53], [-2.2, 4.38, 41.42], [-2.35, 1.44, 41.42], [-2.27, 5.85, 39.94], [-2.28, 2.91, 39.93], [-5.55, 4.39, 39.93], [-7.33, 1.43, 39.93], [-0.19, 5.74, 39.93], [-4.36, 0.07, 39.93], [-0.19, 3.02, 39.93], [-4.36, 2.8, 39.93], [-2.35, 1.44, 38.45], [-2.2, 4.38, 38.45], [-4.36, 1.44, 38.34], [-0.19, 4.38, 38.34], [-6.37, 1.44, 38.22], [-6.51, 4.38, 38.22], [-6.44, 2.91, 36.74], [-6.44, 5.85, 36.74], [-1.38, 1.44, 36.74], [-3.17, 4.38, 36.74], [-4.35, 2.8, 36.74], [-0.2, 3.02, 36.74], [-4.35, 0.08, 36.74], [-0.2, 5.74, 36.74], [-6.51, 4.38, 35.26], [-6.37, 1.44, 35.26], [-0.19, 4.38, 35.15], [-4.36, 1.44, 35.15], [-2.2, 4.38, 35.03], [-2.35, 1.44, 35.03], [-2.27, 5.85, 33.55], [-2.28, 2.91, 33.55], [-5.55, 4.39, 33.55], [-7.33, 1.43, 33.55], [-0.19, 5.74, 33.55], [-4.36, 0.07, 33.55], [-0.19, 3.02, 33.55], [-4.36, 2.8, 33.55], [-2.35, 1.44, 32.07], [-2.2, 4.38, 32.07], [-4.36, 1.44, 31.95], [-0.19, 4.38, 31.95], [-6.37, 1.44, 31.84], [-6.51, 4.38, 31.84], [-6.44, 2.91, 30.36], [-6.44, 5.85, 30.37], [-1.4, 1.43, 30.35], [-3.15, 4.39, 30.35], [-4.34, 2.8, 30.37], [-0.22, 3.01, 30.37], [-4.33, 0.08, 30.36], [-0.22, 5.74, 30.36], [-6.55, 4.38, 28.9], [-6.33, 1.43, 28.93], [-0.24, 4.37, 28.79], [-4.31, 1.45, 28.78], [-2.24, 4.37, 28.6], [-2.32, 1.43, 28.59], [-2.29, 5.82, 27.03], [-2.26, 2.87, 27.08], [-5.59, 4.5, 27.21], [-7.31, 1.28, 27.26], [-0.17, 5.65, 27.16], [-4.42, 0.17, 27.16], [-0.17, 2.87, 27.27], [-4.36, 2.94, 27.25], [-2.63, 1.34, 25.57], [-1.92, 4.31, 25.64], [-4.57, 1.7, 25.66], [-8.28, 4.08, 25.66], [-6.49, 1.58, 25.53], [-6.43, 4.58, 25.45]], "relaxed_positions_A": [[-4.17, 0.0, 6.76], [-4.16, 2.94, 6.53], [-2.07, 2.95, 8.56], [-2.08, 5.89, 8.69], [-4.17, 5.89, 10.77], [-4.16, 2.94, 10.72], [-2.08, 2.95, 12.83], [-2.08, 0.0, 12.83], [-4.16, 0.0, 14.91], [-4.16, 2.95, 14.91], [-2.08, 2.95, 16.99], [-2.08, 0.0, 16.99], [-4.14, 0.0, 19.09], [-4.18, 2.95, 19.06], [-2.16, 2.89, 21.13], [-2.07, 5.86, 21.16], [-2.6, 5.52, 23.89], [-4.32, 2.93, 23.27], [-0.0, 0.0, 6.76], [-8.32, 2.94, 6.53], [-6.24, 2.95, 8.56], [-6.25, 5.89, 8.69], [-0.0, 5.89, 10.77], [-8.33, 2.94, 10.72], [-6.25, 2.95, 12.83], [-6.25, 0.0, 12.83], [0.0, 0.0, 14.91], [0.0, 2.95, 14.91], [-6.25, 2.95, 16.99], [-6.25, 0.0, 16.99], [-0.0, 5.88, 19.1], [-0.03, 2.94, 19.08], [-6.28, 2.99, 21.09], [-6.22, 0.03, 21.08], [-6.83, 0.3, 23.74], [-0.09, 3.0, 23.21], [-6.44, 2.91, 49.29], [-6.44, 5.85, 49.29], [-0.95, 1.43, 49.05], [-3.6, 4.38, 49.05], [-4.54, 2.83, 49.48], [-0.01, 2.99, 49.48], [-4.54, 0.04, 49.48], [-0.01, 5.77, 49.48], [-6.5, 4.38, 47.91], [-6.37, 1.43, 47.91], [-0.21, 4.38, 48.0], [-4.34, 1.43, 48.0], [-2.21, 4.38, 47.79], [-2.34, 1.43, 47.79], [-2.27, 5.85, 46.28], [-2.27, 2.91, 46.28], [-5.49, 4.38, 46.26], [-7.38, 1.44, 46.26], [-0.22, 5.73, 46.33], [-4.33, 0.08, 46.33], [-0.22, 3.03, 46.33], [-4.33, 2.79, 46.33], [-2.34, 1.44, 44.82], [-2.21, 4.38, 44.82], [-4.36, 1.44, 44.73], [-0.19, 4.38, 44.73], [-6.37, 1.44, 44.61], [-6.51, 4.38, 44.62], [-6.44, 2.91, 43.14], [-6.44, 5.85, 43.13], [-1.38, 1.44, 43.13], [-3.16, 4.38, 43.13], [-4.35, 2.8, 43.13], [-0.2, 3.02, 43.13], [-4.35, 0.08, 43.13], [-0.19, 5.74, 43.13], [-6.51, 4.38, 41.65], [-6.37, 1.44, 41.65], [-0.19, 4.38, 41.54], [-4.36, 1.44, 41.54], [-2.2, 4.38, 41.42], [-2.34, 1.44, 41.42], [-2.27, 5.85, 39.94], [-2.27, 2.91, 39.94], [-5.55, 4.39, 39.94], [-7.33, 1.43, 39.94], [-0.18, 5.74, 39.94], [-4.36, 0.07, 39.94], [-0.19, 3.02, 39.94], [-4.36, 2.8, 39.94], [-2.34, 1.44, 38.46], [-2.2, 4.38, 38.46], [-4.36, 1.44, 38.35], [-0.19, 4.38, 38.35], [-6.37, 1.44, 38.23], [-6.51, 4.38, 38.23], [-6.44, 2.91, 36.75], [-6.44, 5.85, 36.75], [-1.38, 1.44, 36.75], [-3.16, 4.38, 36.75], [-4.35, 2.8, 36.75], [-0.2, 3.02, 36.75], [-4.35, 0.08, 36.75], [-0.19, 5.74, 36.75], [-6.51, 4.38, 35.27], [-6.37, 1.44, 35.27], [-0.19, 4.38, 35.15], [-4.36, 1.44, 35.15], [-2.2, 4.38, 35.04], [-2.34, 1.44, 35.04], [-2.27, 5.85, 33.56], [-2.27, 2.91, 33.56], [-5.55, 4.39, 33.56], [-7.33, 1.43, 33.56], [-0.18, 5.74, 33.56], [-4.36, 0.07, 33.56], [-0.19, 3.02, 33.56], [-4.36, 2.8, 33.56], [-2.34, 1.44, 32.08], [-2.2, 4.38, 32.08], [-4.36, 1.44, 31.96], [-0.19, 4.38, 31.96], [-6.37, 1.44, 31.84], [-6.51, 4.38, 31.85], [-6.44, 2.91, 30.37], [-6.43, 5.85, 30.37], [-1.39, 1.43, 30.35], [-3.16, 4.39, 30.35], [-4.33, 2.8, 30.38], [-0.21, 3.01, 30.38], [-4.33, 0.08, 30.37], [-0.21, 5.74, 30.37], [-6.55, 4.38, 28.91], [-6.32, 1.43, 28.94], [-0.24, 4.37, 28.79], [-4.31, 1.45, 28.79], [-2.24, 4.37, 28.61], [-2.31, 1.42, 28.59], [-2.28, 5.81, 27.03], [-2.25, 2.86, 27.08], [-5.58, 4.5, 27.22], [-7.31, 1.28, 27.28], [-0.17, 5.64, 27.17], [-4.42, 0.17, 27.17], [-0.16, 2.88, 27.27], [-4.36, 2.93, 27.24], [-2.64, 1.32, 25.56], [-1.91, 4.3, 25.63], [-4.58, 1.68, 25.67], [-8.27, 4.09, 25.67], [-6.5, 1.6, 25.54], [-6.42, 4.59, 25.45]], "largest_force_eV_per_A": 0.031}, "notes_on_the_results": {"warnings": ["The joined cell has rearranged, moving an atom of Na in NaBr by 1.7 Å, and another search could end elsewhere."]}, "run_times": ["structure search with the learned potential PET-MAD and D3 (148 atoms): 428 s on 16 vCPUs (Intel Xeon).", "r²SCAN+rVV10 potentials and edges of a bulk crystal in our DFT code, 2 runs (2 to 14 atoms): 4 to 10 s each on 16 vCPUs (AMD EPYC).", "HSE06 band edges of a bulk crystal in our DFT code, 2 runs (2 to 14 atoms): 5 to 15 s each on 16 vCPUs (AMD EPYC).", "r²SCAN+rVV10 relaxation of a slab in our DFT code, 5 runs (36 to 148 atoms): 38 to 315 s each on 16 vCPUs (Intel Xeon).", "r²SCAN+rVV10 single point of a slab in our DFT code, 5 runs (36 to 148 atoms): 17 to 306 s each on 16 vCPUs (AMD EPYC)."]}